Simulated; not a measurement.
{"series": "Thermal ALD on CoAl(110) from Co(acac)2", "what_changes": "the co-reactant", "about": "These values are gathered from the members' own records, and the series may have further members that aren't given here. A pair of members is compared in the methods that have both. The methods disagree on it if two put it in opposite orders, each by more than any stated margin, and it's otherwise too close to tell if one is within that margin. Signs are counted likewise. A percentage is null where the mean size is within the margin. Agreement between methods doesn't show that they're right.", "quantities": [{"quantity": "the lowest temperature at which the film grows, limited or not, in K", "methods_and_checks": ["Our own mean-field simulations of thermal ALD on one face of the film, every 25 °C from 50 to 650 °C, with rate constants from plane-wave DFT: rev-vdW-DF2's structures and vibrations, and each functional's single points. Doses are 10 Pa of the precursor for 2 s and 100 Pa of each co-reactant for 10 s. optB88-vdW is close kin to rev-vdW-DF2, and RPBE has no dispersion, which can give a molecule a false barrier to landing. The model has only the film's own surface and buries free carbon only where a quantity says so, so it can miss the decomposition that ends a real window. It assumes that by-products never return, so that an uphill cycle can run, that a dose of Si or B limits itself, and that just one layer of a compound film can react in a cycle, and mixes freely. It also assumes that H and a co-reactant's own species don't crowd the precursor's, though in DFT's layers they do. Many windows rest on that, so a note gives rev-vdW-DF2's value with shared crowding where it differs. Each cycle has its own list of steps, whose choice can change a carbon-bearing precursor's growth hundreds of times, and decide whether there is any. A full layer can jam, since a step's products need their whole size in it, which can give a false lack of growth. Growth can be very sensitive to those sizes: making one residue 7% smaller cut one cycle's a hundredfold, and giving fragments that differ only in H their own sizes, in place of one, moved some onsets by over 200 K, in several functionals alike. Growth counts as the film's where it's near its composition, the precursor doesn't go on depositing with its residues, and no one foreign solid stays favoured, with over one atom a nm² of its foreign elements on the face, through all the doses (in unlimited growth, the precursor's) of the last cycle, or of most of the last ones where they swing. One usually is after some dose, so a real film may be impure. Growth doesn't count as self-limited where a longer dose of the precursor, or of a co-reactant with Al or Zn, was found to raise the deposit steeply, to several layers. All four functionals put every checked deposition from a halide, a carbonyl or RuO4 too far uphill, by about half of its enthalpy's mean size, so a lack of growth, or etching, may be false even where they agree. This model missed our pass mark against published processes (70% of each outcome right, and temperatures within 50 K, better than guessing their median and 75% in order). So did an earlier version, whose cases guided its changes. It ran at its own doses, on flat faces, and is fitted to no case, but wasn't built blind to any. Growth counted, self-limited or not, at any temperature that the paper tried, unless one foreign solid stayed favoured. The figures are rev-vdW-DF2's. Its new cases are too few for a pass. Of 6 processes that grew the metal, it grew it in 3, but all of those are just old cases with one more dose. In 6 that grew an oxide or a nitride, it grew no metal, but nothing else either. For 7 precursors, its temperatures of decomposition were a mean 219 K from the published ones (42% of the absolute temperature; +162 K with its sign), or 120 K (23%; +40 K) if their carbon can become graphite, against 85 K for guessing their median. Many of the published ones are only upper bounds, and one is disputed. On the old cases, which are no test of the changes, it grew the metal in 19 of the 24 that did (RPBE in 4, and rev-vdW-DF2 in 2 if every adsorbate crowds every other), and wrongly in 3 of the 11 that didn't. It was off by 78 K (16%; +58 K) in 18 lowest reported temperatures of growth, against 47 K for guessing, and by 267 K (50%; +255 K) in 8 of decomposition, or 126 K (24%; +37 K) with graphite, against 86 K. Temperatures outside 50 to 650 °C count as those ends, and without graphite 9 of the 15 precursors didn't decompose below 650 °C. Most of the processes that grew the metal burn the ligands of Ru, Rh or Ir, and none confirms the model's growth from a chloride, or of a silicide or an aluminide. The model also missed our pass mark on published processes for Co, Cu, Ni, Pt, W and four nitrides, with no silicide or aluminide among them. They were listed beforehand, but the model was then changed after runs on closely related cycles, and a few weren't calculated. In rev-vdW-DF2 it grew the metal in 13 of 15 that did (7 if every adsorbate crowds every other, and 4 in RPBE), though two of those were only a Cu precursor's own decomposition. The count stayed at 13 until more of nitrogen's steps were added, which made it 14, but that came after these results had been seen, so the gain is no test. It grew the metal in just 2 of 12 more that had been set aside as poorer tests. It grew a conducting nitride in 2 of 10 that did, and only from 450 °C. Of 28 that gave an oxide, another nitride or nothing, it wrongly grew the conductor in 11 (4 with that crowding), and nothing in 14. With O₂ or O₃ as the only co-reactant, all 12 processes of Co, Cu, Ni and W really gave oxides, but it gave the metal in 7. It was off by a mean 122 K (23% of the absolute temperature; +89 K with its sign) in 11 lowest reported temperatures of growth, most of all on the nitrides, against 79 K for guessing their median. In 11 temperatures of decomposition, many only bounds and none on Cu or Ni, it was off by 264 K (51%; +264 K), or 135 K (26%; +84 K) with graphite, against 66 K. Those figures count as 650 °C the 2 that didn't grow below that, and the 7 that didn't decompose (1 with graphite)."], "members": [{"member": "Al(C2H5)3", "note": "None up to 923 K in rev-vdW-DF2, r²SCAN+rVV10, optB88-vdW and RPBE. The precursor's carbon has no sink in the model's main runs, so any that stays shuts the face, and limits the growth by assumption. A lack of deposition by the precursor alone, or a window's upper end, is therefore no sign that it's stable. In the other limit, if its carbon can also become graphite with no barrier, which may be too easy, the precursor alone first goes on depositing at 600 °C in rev-vdW-DF2. Only bare C atoms and chains become graphite, so any other fragments can jam the face, and delay that by over 100 K. Each functional takes free Co(acac)2 at its own lowest spin, with 1 unpaired electron in rev-vdW-DF2, but 3 in r²SCAN+rVV10. On the face they all began from rev-vdW-DF2's spin, so one that favours another may bind it too weakly, by up to several tenths of an eV."}, {"member": "Al(CH3)2Cl and then H2", "note": "None up to 923 K in RPBE. With shared crowding, 623 K. The cycles already deposit from 573 K in rev-vdW-DF2 (solid Al2O3), 698 K in r²SCAN+rVV10 (solid Al2O3) and 598 K in optB88-vdW (solid Al2O3), and only the favouring of that solid keeps this from counting. How much of it would form wasn't calculated. At 400 °C rev-vdW-DF2 favours solid Al2O3 after Co(acac)2, by 1.12 eV an atom; and C after Al(CH3)2Cl, by 1.86 eV an atom. The model keeps such atoms on top, for another dose to remove, so a real film may be less pure, or that solid. The precursor's carbon has no sink in the model's main runs, so any that stays shuts the face, and limits the growth by assumption. A lack of deposition by the precursor alone, or a window's upper end, is therefore no sign that it's stable. In the other limit, if its carbon can also become graphite with no barrier, which may be too easy, the precursor alone first goes on depositing at 600 °C in rev-vdW-DF2. Only bare C atoms and chains become graphite, so any other fragments can jam the face, and delay that by over 100 K. Each functional takes free Co(acac)2 at its own lowest spin, with 1 unpaired electron in rev-vdW-DF2, but 3 in r²SCAN+rVV10. On the face they all began from rev-vdW-DF2's spin, so one that favours another may bind it too weakly, by up to several tenths of an eV. At 325 °C in optB88-vdW the cycles don't settle, but swing, and their mean is given. Such swings need the model's uniform layer, and may not be real.", "rev-vdW-DF2": 648.0, "r²SCAN+rVV10": 773.0, "optB88-vdW": 648.0}, {"member": "Al(CH3)3", "note": "None up to 923 K in rev-vdW-DF2, r²SCAN+rVV10, optB88-vdW and RPBE. The precursor's carbon has no sink in the model's main runs, so any that stays shuts the face, and limits the growth by assumption. A lack of deposition by the precursor alone, or a window's upper end, is therefore no sign that it's stable. In the other limit, if its carbon can also become graphite with no barrier, which may be too easy, the precursor alone first goes on depositing at 600 °C in rev-vdW-DF2. Only bare C atoms and chains become graphite, so any other fragments can jam the face, and delay that by over 100 K. Each functional takes free Co(acac)2 at its own lowest spin, with 1 unpaired electron in rev-vdW-DF2, but 3 in r²SCAN+rVV10. On the face they all began from rev-vdW-DF2's spin, so one that favours another may bind it too weakly, by up to several tenths of an eV."}, {"member": "Al(CH3)3 and then H2", "note": "None up to 923 K in RPBE. With shared crowding, none. The precursor's carbon has no sink in the model's main runs, so any that stays shuts the face, and limits the growth by assumption. A lack of deposition by the precursor alone, or a window's upper end, is therefore no sign that it's stable. In the other limit, if its carbon can also become graphite with no barrier, which may be too easy, the precursor alone first goes on depositing at 600 °C in rev-vdW-DF2. Only bare C atoms and chains become graphite, so any other fragments can jam the face, and delay that by over 100 K. Each functional takes free Co(acac)2 at its own lowest spin, with 1 unpaired electron in rev-vdW-DF2, but 3 in r²SCAN+rVV10. On the face they all began from rev-vdW-DF2's spin, so one that favours another may bind it too weakly, by up to several tenths of an eV.", "rev-vdW-DF2": 798.0, "r²SCAN+rVV10": 898.0, "optB88-vdW": 823.0}, {"member": "Al(CH3CH(CH2)CH3)3", "note": "None up to 923 K in rev-vdW-DF2, r²SCAN+rVV10, optB88-vdW and RPBE. The precursor's carbon has no sink in the model's main runs, so any that stays shuts the face, and limits the growth by assumption. A lack of deposition by the precursor alone, or a window's upper end, is therefore no sign that it's stable. In the other limit, if its carbon can also become graphite with no barrier, which may be too easy, the precursor alone first goes on depositing at 600 °C in rev-vdW-DF2. Only bare C atoms and chains become graphite, so any other fragments can jam the face, and delay that by over 100 K. Each functional takes free Co(acac)2 at its own lowest spin, with 1 unpaired electron in rev-vdW-DF2, but 3 in r²SCAN+rVV10. On the face they all began from rev-vdW-DF2's spin, so one that favours another may bind it too weakly, by up to several tenths of an eV."}, {"member": "Al(N(CH3)2)3 and then H2", "note": "None up to 923 K in rev-vdW-DF2, r²SCAN+rVV10 and RPBE. With shared crowding, 773 K. The precursor's carbon has no sink in the model's main runs, so any that stays shuts the face, and limits the growth by assumption. A lack of deposition by the precursor alone, or a window's upper end, is therefore no sign that it's stable. In the other limit, if its carbon can also become graphite with no barrier, which may be too easy, the precursor alone first goes on depositing at 600 °C in rev-vdW-DF2. Only bare C atoms and chains become graphite, so any other fragments can jam the face, and delay that by over 100 K. Each functional takes free Co(acac)2 at its own lowest spin, with 1 unpaired electron in rev-vdW-DF2, but 3 in r²SCAN+rVV10. On the face they all began from rev-vdW-DF2's spin, so one that favours another may bind it too weakly, by up to several tenths of an eV.", "optB88-vdW": 823.0}, {"member": "AlCl3 and then H2", "note": "None up to 923 K in r²SCAN+rVV10, optB88-vdW and RPBE. With shared crowding, none. The precursor's carbon has no sink in the model's main runs, so any that stays shuts the face, and limits the growth by assumption. A lack of deposition by the precursor alone, or a window's upper end, is therefore no sign that it's stable. In the other limit, if its carbon can also become graphite with no barrier, which may be too easy, the precursor alone first goes on depositing at 600 °C in rev-vdW-DF2. Only bare C atoms and chains become graphite, so any other fragments can jam the face, and delay that by over 100 K. Each functional takes free Co(acac)2 at its own lowest spin, with 1 unpaired electron in rev-vdW-DF2, but 3 in r²SCAN+rVV10. On the face they all began from rev-vdW-DF2's spin, so one that favours another may bind it too weakly, by up to several tenths of an eV.", "rev-vdW-DF2": 723.0}, {"member": "AlH(CH3)2", "note": "None up to 923 K in rev-vdW-DF2, r²SCAN+rVV10, optB88-vdW and RPBE. The precursor's carbon has no sink in the model's main runs, so any that stays shuts the face, and limits the growth by assumption. A lack of deposition by the precursor alone, or a window's upper end, is therefore no sign that it's stable. In the other limit, if its carbon can also become graphite with no barrier, which may be too easy, the precursor alone first goes on depositing at 600 °C in rev-vdW-DF2. Only bare C atoms and chains become graphite, so any other fragments can jam the face, and delay that by over 100 K. Each functional takes free Co(acac)2 at its own lowest spin, with 1 unpaired electron in rev-vdW-DF2, but 3 in r²SCAN+rVV10. On the face they all began from rev-vdW-DF2's spin, so one that favours another may bind it too weakly, by up to several tenths of an eV."}, {"member": "AlH3(N(CH3)3)", "note": "None up to 923 K in rev-vdW-DF2, r²SCAN+rVV10, optB88-vdW and RPBE. The precursor's carbon has no sink in the model's main runs, so any that stays shuts the face, and limits the growth by assumption. A lack of deposition by the precursor alone, or a window's upper end, is therefore no sign that it's stable. In the other limit, if its carbon can also become graphite with no barrier, which may be too easy, the precursor alone first goes on depositing at 600 °C in rev-vdW-DF2. Only bare C atoms and chains become graphite, so any other fragments can jam the face, and delay that by over 100 K. Each functional takes free Co(acac)2 at its own lowest spin, with 1 unpaired electron in rev-vdW-DF2, but 3 in r²SCAN+rVV10. On the face they all began from rev-vdW-DF2's spin, so one that favours another may bind it too weakly, by up to several tenths of an eV."}, {"member": "AlI3 and then H2", "note": "None up to 923 K in RPBE. With shared crowding, 798 K. The cycles already deposit from 648 K in rev-vdW-DF2 (solid Al2O3), 748 K in r²SCAN+rVV10 (solid Al2O3) and 698 K in optB88-vdW (solid Al2O3), and only the favouring of that solid keeps this from counting. How much of it would form wasn't calculated. The precursor's carbon has no sink in the model's main runs, so any that stays shuts the face, and limits the growth by assumption. A lack of deposition by the precursor alone, or a window's upper end, is therefore no sign that it's stable. In the other limit, if its carbon can also become graphite with no barrier, which may be too easy, the precursor alone first goes on depositing at 600 °C in rev-vdW-DF2. Only bare C atoms and chains become graphite, so any other fragments can jam the face, and delay that by over 100 K. Each functional takes free Co(acac)2 at its own lowest spin, with 1 unpaired electron in rev-vdW-DF2, but 3 in r²SCAN+rVV10. On the face they all began from rev-vdW-DF2's spin, so one that favours another may bind it too weakly, by up to several tenths of an eV.", "rev-vdW-DF2": 698.0, "r²SCAN+rVV10": 773.0, "optB88-vdW": 723.0}], "agreement": {"margin": 25.0, "all methods": {"on_each_member's_sign": {"agree": 3, "disagree": 0}, "on_each_pair's_order": {"agree": 2, "disagree": 0, "too_close_to_tell": 1}}, "optB88-vdW against rev-vdW-DF2": {"on_each_member's_sign": {"agree": 3, "disagree": 0}, "on_each_pair's_order": {"agree": 3, "disagree": 0}, "mean_difference": 16.7, "mean_absolute_difference_as_percent_of_the_mean_size": 2.3, "mean_absolute_difference_in_changes_between_members_as_percent_of_their_mean_size": 16.7}, "r²SCAN+rVV10 against rev-vdW-DF2": {"on_each_member's_sign": {"agree": 3, "disagree": 0}, "on_each_pair's_order": {"agree": 2, "disagree": 0, "too_close_to_tell": 1}, "mean_difference": 100.0, "mean_absolute_difference_as_percent_of_the_mean_size": 14.0, "mean_absolute_difference_in_changes_between_members_as_percent_of_their_mean_size": 33.3}}}, {"quantity": "the width of the film's window of self-limited growth up to 400 °C, in K (25 for each temperature in it)", "methods_and_checks": ["Our own mean-field simulations of thermal ALD on one face of the film, every 25 °C from 50 to 650 °C, with rate constants from plane-wave DFT: rev-vdW-DF2's structures and vibrations, and each functional's single points. Doses are 10 Pa of the precursor for 2 s and 100 Pa of each co-reactant for 10 s. optB88-vdW is close kin to rev-vdW-DF2, and RPBE has no dispersion, which can give a molecule a false barrier to landing. The model has only the film's own surface and buries free carbon only where a quantity says so, so it can miss the decomposition that ends a real window. It assumes that by-products never return, so that an uphill cycle can run, that a dose of Si or B limits itself, and that just one layer of a compound film can react in a cycle, and mixes freely. It also assumes that H and a co-reactant's own species don't crowd the precursor's, though in DFT's layers they do. Many windows rest on that, so a note gives rev-vdW-DF2's value with shared crowding where it differs. Each cycle has its own list of steps, whose choice can change a carbon-bearing precursor's growth hundreds of times, and decide whether there is any. A full layer can jam, since a step's products need their whole size in it, which can give a false lack of growth. Growth can be very sensitive to those sizes: making one residue 7% smaller cut one cycle's a hundredfold, and giving fragments that differ only in H their own sizes, in place of one, moved some onsets by over 200 K, in several functionals alike. Growth counts as the film's where it's near its composition, the precursor doesn't go on depositing with its residues, and no one foreign solid stays favoured, with over one atom a nm² of its foreign elements on the face, through all the doses (in unlimited growth, the precursor's) of the last cycle, or of most of the last ones where they swing. One usually is after some dose, so a real film may be impure. Growth doesn't count as self-limited where a longer dose of the precursor, or of a co-reactant with Al or Zn, was found to raise the deposit steeply, to several layers. All four functionals put every checked deposition from a halide, a carbonyl or RuO4 too far uphill, by about half of its enthalpy's mean size, so a lack of growth, or etching, may be false even where they agree. This model missed our pass mark against published processes (70% of each outcome right, and temperatures within 50 K, better than guessing their median and 75% in order). So did an earlier version, whose cases guided its changes. It ran at its own doses, on flat faces, and is fitted to no case, but wasn't built blind to any. Growth counted, self-limited or not, at any temperature that the paper tried, unless one foreign solid stayed favoured. The figures are rev-vdW-DF2's. Its new cases are too few for a pass. Of 6 processes that grew the metal, it grew it in 3, but all of those are just old cases with one more dose. In 6 that grew an oxide or a nitride, it grew no metal, but nothing else either. For 7 precursors, its temperatures of decomposition were a mean 219 K from the published ones (42% of the absolute temperature; +162 K with its sign), or 120 K (23%; +40 K) if their carbon can become graphite, against 85 K for guessing their median. Many of the published ones are only upper bounds, and one is disputed. On the old cases, which are no test of the changes, it grew the metal in 19 of the 24 that did (RPBE in 4, and rev-vdW-DF2 in 2 if every adsorbate crowds every other), and wrongly in 3 of the 11 that didn't. It was off by 78 K (16%; +58 K) in 18 lowest reported temperatures of growth, against 47 K for guessing, and by 267 K (50%; +255 K) in 8 of decomposition, or 126 K (24%; +37 K) with graphite, against 86 K. Temperatures outside 50 to 650 °C count as those ends, and without graphite 9 of the 15 precursors didn't decompose below 650 °C. Most of the processes that grew the metal burn the ligands of Ru, Rh or Ir, and none confirms the model's growth from a chloride, or of a silicide or an aluminide. The model also missed our pass mark on published processes for Co, Cu, Ni, Pt, W and four nitrides, with no silicide or aluminide among them. They were listed beforehand, but the model was then changed after runs on closely related cycles, and a few weren't calculated. In rev-vdW-DF2 it grew the metal in 13 of 15 that did (7 if every adsorbate crowds every other, and 4 in RPBE), though two of those were only a Cu precursor's own decomposition. The count stayed at 13 until more of nitrogen's steps were added, which made it 14, but that came after these results had been seen, so the gain is no test. It grew the metal in just 2 of 12 more that had been set aside as poorer tests. It grew a conducting nitride in 2 of 10 that did, and only from 450 °C. Of 28 that gave an oxide, another nitride or nothing, it wrongly grew the conductor in 11 (4 with that crowding), and nothing in 14. With O₂ or O₃ as the only co-reactant, all 12 processes of Co, Cu, Ni and W really gave oxides, but it gave the metal in 7. It was off by a mean 122 K (23% of the absolute temperature; +89 K with its sign) in 11 lowest reported temperatures of growth, most of all on the nitrides, against 79 K for guessing their median. In 11 temperatures of decomposition, many only bounds and none on Cu or Ni, it was off by 264 K (51%; +264 K), or 135 K (26%; +84 K) with graphite, against 66 K. Those figures count as 650 °C the 2 that didn't grow below that, and the 7 that didn't decompose (1 with graphite)."], "members": [{"member": "Al(C2H5)3", "note": "The precursor's carbon has no sink in the model's main runs, so any that stays shuts the face, and limits the growth by assumption. A lack of deposition by the precursor alone, or a window's upper end, is therefore no sign that it's stable. In the other limit, if its carbon can also become graphite with no barrier, which may be too easy, the precursor alone first goes on depositing at 600 °C in rev-vdW-DF2. Only bare C atoms and chains become graphite, so any other fragments can jam the face, and delay that by over 100 K. Each functional takes free Co(acac)2 at its own lowest spin, with 1 unpaired electron in rev-vdW-DF2, but 3 in r²SCAN+rVV10. On the face they all began from rev-vdW-DF2's spin, so one that favours another may bind it too weakly, by up to several tenths of an eV.", "rev-vdW-DF2": 0.0, "r²SCAN+rVV10": 0.0, "optB88-vdW": 0.0, "RPBE": 0.0}, {"member": "Al(CH3)2Cl and then H2", "note": "With shared crowding, 75 K. At 400 °C rev-vdW-DF2 favours solid Al2O3 after Co(acac)2, by 1.12 eV an atom; and C after Al(CH3)2Cl, by 1.86 eV an atom. The model keeps such atoms on top, for another dose to remove, so a real film may be less pure, or that solid. The precursor's carbon has no sink in the model's main runs, so any that stays shuts the face, and limits the growth by assumption. A lack of deposition by the precursor alone, or a window's upper end, is therefore no sign that it's stable. In the other limit, if its carbon can also become graphite with no barrier, which may be too easy, the precursor alone first goes on depositing at 600 °C in rev-vdW-DF2. Only bare C atoms and chains become graphite, so any other fragments can jam the face, and delay that by over 100 K. Each functional takes free Co(acac)2 at its own lowest spin, with 1 unpaired electron in rev-vdW-DF2, but 3 in r²SCAN+rVV10. On the face they all began from rev-vdW-DF2's spin, so one that favours another may bind it too weakly, by up to several tenths of an eV. At 325 °C in optB88-vdW the cycles don't settle, but swing, and their mean is given. Such swings need the model's uniform layer, and may not be real.", "rev-vdW-DF2": 50.0, "r²SCAN+rVV10": 0.0, "optB88-vdW": 50.0, "RPBE": 0.0}, {"member": "Al(CH3)3", "note": "The precursor's carbon has no sink in the model's main runs, so any that stays shuts the face, and limits the growth by assumption. A lack of deposition by the precursor alone, or a window's upper end, is therefore no sign that it's stable. In the other limit, if its carbon can also become graphite with no barrier, which may be too easy, the precursor alone first goes on depositing at 600 °C in rev-vdW-DF2. Only bare C atoms and chains become graphite, so any other fragments can jam the face, and delay that by over 100 K. Each functional takes free Co(acac)2 at its own lowest spin, with 1 unpaired electron in rev-vdW-DF2, but 3 in r²SCAN+rVV10. On the face they all began from rev-vdW-DF2's spin, so one that favours another may bind it too weakly, by up to several tenths of an eV.", "rev-vdW-DF2": 0.0, "r²SCAN+rVV10": 0.0, "optB88-vdW": 0.0, "RPBE": 0.0}, {"member": "Al(CH3)3 and then H2", "note": "The precursor's carbon has no sink in the model's main runs, so any that stays shuts the face, and limits the growth by assumption. A lack of deposition by the precursor alone, or a window's upper end, is therefore no sign that it's stable. In the other limit, if its carbon can also become graphite with no barrier, which may be too easy, the precursor alone first goes on depositing at 600 °C in rev-vdW-DF2. Only bare C atoms and chains become graphite, so any other fragments can jam the face, and delay that by over 100 K. Each functional takes free Co(acac)2 at its own lowest spin, with 1 unpaired electron in rev-vdW-DF2, but 3 in r²SCAN+rVV10. On the face they all began from rev-vdW-DF2's spin, so one that favours another may bind it too weakly, by up to several tenths of an eV.", "rev-vdW-DF2": 0.0, "r²SCAN+rVV10": 0.0, "optB88-vdW": 0.0, "RPBE": 0.0}, {"member": "Al(CH3CH(CH2)CH3)3", "note": "The precursor's carbon has no sink in the model's main runs, so any that stays shuts the face, and limits the growth by assumption. A lack of deposition by the precursor alone, or a window's upper end, is therefore no sign that it's stable. In the other limit, if its carbon can also become graphite with no barrier, which may be too easy, the precursor alone first goes on depositing at 600 °C in rev-vdW-DF2. Only bare C atoms and chains become graphite, so any other fragments can jam the face, and delay that by over 100 K. Each functional takes free Co(acac)2 at its own lowest spin, with 1 unpaired electron in rev-vdW-DF2, but 3 in r²SCAN+rVV10. On the face they all began from rev-vdW-DF2's spin, so one that favours another may bind it too weakly, by up to several tenths of an eV.", "rev-vdW-DF2": 0.0, "r²SCAN+rVV10": 0.0, "optB88-vdW": 0.0, "RPBE": 0.0}, {"member": "Al(N(CH3)2)3 and then H2", "note": "The precursor's carbon has no sink in the model's main runs, so any that stays shuts the face, and limits the growth by assumption. A lack of deposition by the precursor alone, or a window's upper end, is therefore no sign that it's stable. In the other limit, if its carbon can also become graphite with no barrier, which may be too easy, the precursor alone first goes on depositing at 600 °C in rev-vdW-DF2. Only bare C atoms and chains become graphite, so any other fragments can jam the face, and delay that by over 100 K. Each functional takes free Co(acac)2 at its own lowest spin, with 1 unpaired electron in rev-vdW-DF2, but 3 in r²SCAN+rVV10. On the face they all began from rev-vdW-DF2's spin, so one that favours another may bind it too weakly, by up to several tenths of an eV.", "rev-vdW-DF2": 0.0, "r²SCAN+rVV10": 0.0, "optB88-vdW": 0.0, "RPBE": 0.0}, {"member": "AlCl3 and then H2", "note": "The precursor's carbon has no sink in the model's main runs, so any that stays shuts the face, and limits the growth by assumption. A lack of deposition by the precursor alone, or a window's upper end, is therefore no sign that it's stable. In the other limit, if its carbon can also become graphite with no barrier, which may be too easy, the precursor alone first goes on depositing at 600 °C in rev-vdW-DF2. Only bare C atoms and chains become graphite, so any other fragments can jam the face, and delay that by over 100 K. Each functional takes free Co(acac)2 at its own lowest spin, with 1 unpaired electron in rev-vdW-DF2, but 3 in r²SCAN+rVV10. On the face they all began from rev-vdW-DF2's spin, so one that favours another may bind it too weakly, by up to several tenths of an eV.", "rev-vdW-DF2": 0.0, "r²SCAN+rVV10": 0.0, "optB88-vdW": 0.0, "RPBE": 0.0}, {"member": "AlH(CH3)2", "note": "The precursor's carbon has no sink in the model's main runs, so any that stays shuts the face, and limits the growth by assumption. A lack of deposition by the precursor alone, or a window's upper end, is therefore no sign that it's stable. In the other limit, if its carbon can also become graphite with no barrier, which may be too easy, the precursor alone first goes on depositing at 600 °C in rev-vdW-DF2. Only bare C atoms and chains become graphite, so any other fragments can jam the face, and delay that by over 100 K. Each functional takes free Co(acac)2 at its own lowest spin, with 1 unpaired electron in rev-vdW-DF2, but 3 in r²SCAN+rVV10. On the face they all began from rev-vdW-DF2's spin, so one that favours another may bind it too weakly, by up to several tenths of an eV.", "rev-vdW-DF2": 0.0, "r²SCAN+rVV10": 0.0, "optB88-vdW": 0.0, "RPBE": 0.0}, {"member": "AlH3(N(CH3)3)", "note": "The precursor's carbon has no sink in the model's main runs, so any that stays shuts the face, and limits the growth by assumption. A lack of deposition by the precursor alone, or a window's upper end, is therefore no sign that it's stable. In the other limit, if its carbon can also become graphite with no barrier, which may be too easy, the precursor alone first goes on depositing at 600 °C in rev-vdW-DF2. Only bare C atoms and chains become graphite, so any other fragments can jam the face, and delay that by over 100 K. Each functional takes free Co(acac)2 at its own lowest spin, with 1 unpaired electron in rev-vdW-DF2, but 3 in r²SCAN+rVV10. On the face they all began from rev-vdW-DF2's spin, so one that favours another may bind it too weakly, by up to several tenths of an eV.", "rev-vdW-DF2": 0.0, "r²SCAN+rVV10": 0.0, "optB88-vdW": 0.0, "RPBE": 0.0}, {"member": "AlI3 and then H2", "note": "The precursor's carbon has no sink in the model's main runs, so any that stays shuts the face, and limits the growth by assumption. A lack of deposition by the precursor alone, or a window's upper end, is therefore no sign that it's stable. In the other limit, if its carbon can also become graphite with no barrier, which may be too easy, the precursor alone first goes on depositing at 600 °C in rev-vdW-DF2. Only bare C atoms and chains become graphite, so any other fragments can jam the face, and delay that by over 100 K. Each functional takes free Co(acac)2 at its own lowest spin, with 1 unpaired electron in rev-vdW-DF2, but 3 in r²SCAN+rVV10. On the face they all began from rev-vdW-DF2's spin, so one that favours another may bind it too weakly, by up to several tenths of an eV.", "rev-vdW-DF2": 0.0, "r²SCAN+rVV10": 0.0, "optB88-vdW": 0.0, "RPBE": 0.0}], "agreement": {"margin": 25.0, "all methods but RPBE": {"on_each_member's_sign": {"agree": 0, "disagree": 0, "too_close_to_tell": 10}, "on_each_pair's_order": {"agree": 0, "disagree": 0, "too_close_to_tell": 45}}, "all methods": {"on_each_member's_sign": {"agree": 0, "disagree": 0, "too_close_to_tell": 10}, "on_each_pair's_order": {"agree": 0, "disagree": 0, "too_close_to_tell": 45}}, "r²SCAN+rVV10 against rev-vdW-DF2": {"on_each_member's_sign": {"agree": 0, "disagree": 0, "too_close_to_tell": 10}, "on_each_pair's_order": {"agree": 0, "disagree": 0, "too_close_to_tell": 45}, "mean_difference": -5.0, "mean_absolute_difference_as_percent_of_the_mean_size": null, "mean_absolute_difference_in_changes_between_members_as_percent_of_their_mean_size": null}, "optB88-vdW against rev-vdW-DF2": {"on_each_member's_sign": {"agree": 1, "disagree": 0, "too_close_to_tell": 9}, "on_each_pair's_order": {"agree": 9, "disagree": 0, "too_close_to_tell": 36}, "mean_difference": 0.0, "mean_absolute_difference_as_percent_of_the_mean_size": null, "mean_absolute_difference_in_changes_between_members_as_percent_of_their_mean_size": null}, "RPBE against rev-vdW-DF2": {"on_each_member's_sign": {"agree": 0, "disagree": 0, "too_close_to_tell": 10}, "on_each_pair's_order": {"agree": 0, "disagree": 0, "too_close_to_tell": 45}, "mean_difference": -5.0, "mean_absolute_difference_as_percent_of_the_mean_size": null, "mean_absolute_difference_in_changes_between_members_as_percent_of_their_mean_size": null}}}]}